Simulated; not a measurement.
{"material": "P6₃/mmc Tl(10-11) on R-3m RbSmS₂(0001)", "family": "metals on semiconductors and insulators", "design": {"substrate": "RbSmS2", "film": "Tl", "fit": 1}, "method": "One abrupt interface between two stoichiometric slabs in vacuum, at 0 K, with the film strained to the substrate. Indices are on the axes of each space group's standard setting. Each crystal was relaxed beforehand in r²SCAN+rVV10 in VASP. The learned potential PET-MAD ranked its faces and endings, and with D3 chose the arrangement, and but for magnetic metals and some other magnets set the film's thinning and inner displacements and each slab's far face, which DFT holds as they are. r²SCAN+rVV10 in our DFT code (PAW, 480 eV, dipole correction) relaxed up to 6 Å on each side of the interface, and the same atoms of each slab alone, for up to three pairs of endings. The values are those of the pair with the highest work of separation less the cost of its two cuts, which is the potential's less what the bare slabs gain in DFT. Band edges are those of the unstrained bulk crystals in HSE06, plus any spin–orbit shift from r²SCAN in VASP, lined up by the atoms' potentials in each slab's middle, and followed to the interface along any field there.", "check_against_measurements": {"summary": "The barriers were compared with published measurements on 249 pairs, whatever face was measured and with a pair's two barriers related by its measured gap, and were 0.45 eV off for electrons and 0.53 for holes (root mean square), with the largest misses on wide gaps. Their differences between two substrates under one metal beat predicting none, though for electrons only narrowly without the gaps of over 5 eV, but those between two metals on one substrate didn't: they were 0.44 eV off against 0.38, though 70% of those measured at 0.2 eV or more had the right sign. The works were compared with those of 62 pairs, mostly from liquid drops on ceramics or glass and then raised by 28% (the median by which the solid metals' calculated surface energies exceed their liquids' measured surface tensions), and were 0.76 J/m² too high on average, most of all on nitrides, SiC and diamond, and their differences were worse than predicting none (1.04 against 0.54 J/m²). The dipole is unchecked. Where two metals' barriers were calculated to differ by 0.65 eV or more, the measured difference was typically a third of that, so a ranking of metals is the calculation's, and may not hold in real contacts. The 25 electron barriers that were calculated at 0.6 eV or less, with 1.5 eV or more for holes, were 0.5 eV too low on average. About a fifth of the library was added after this comparison: most of its magnets, ordered alloys and semimetals, every crystal of over 24 atoms, and those with Pr, Nd or a noble gas. Eleven electron barriers with those metals, seven of them Cr's, were then 0.77 eV off, or 0.43 without Cr on BN, which was 2.2 eV too low. Three more were stopped unfinished.", "properties": {"electron barrier": {"bar": "missed, with an error in a change of substrate of 0.63 eV, against a bar of 0.40 and 1.31 for predicting no change", "least_change_taken_as_resolved": "0.65 eV"}, "hole barrier": {"bar": "missed, with an error in a change of substrate of 0.80 eV, against a bar of 0.40 and 1.71 for predicting no change", "least_change_taken_as_resolved": "0.8 eV"}}, "failed": {"a barrier's change between two metals on one substrate": "an error of 0.44 eV, against a bar of 0.40 and 0.38 for predicting no change", "work of separation": "an error in a change of 1.04 J/m², against a bar of 0.45 and 0.54 for predicting no change"}}, "known_limit": "Against measurements of liquid metals on crystals with a gap, this method's works of separation did worse than predicting no change. They are those of ideal, clean faces, and can be many times the measured ones, above all on diamond, SiC and nitrides. Where our DFT code holds a lanthanide's 4f shell in the core, it uses pslibrary's PAW files with an added f projector. That projector was set by agreement with VASP, so a repeat in VASP isn't wholly independent.", "warnings": ["The 4f electrons of Sm are held in the core, as for a trivalent atom, by pslibrary's PAW files with an added f projector that was set by agreement with VASP.", "Nothing tests how far the two crystals would react in time, or whether this interface could be grown. Other faces, endings or oxygen contents can give very different values."], "caution": "Some of these results are doubtful; see the notes after them.", "substrate": {"formula": "RbSmS2", "space_group": "R-3m", "lattice_lengths_A": [4.138, 4.138, 22.897], "face": "(0001)", "cells_in_the_ending": 2, "outer_planes_before_relaxing": "Rb, S₂ at 2.3 Å", "on_the_relaxed_bare_face": "each element's outermost atom lies at a depth of 0.0 Å for Rb, 2.0 Å for S and 3.5 Å for Sm", "hse06_gap_eV": 3.09, "r2scan_rvv10_gap_without_spin_orbit_coupling_eV": 2.55, "spin_orbit_coupling_included": true, "bare_ionisation_energy_eV": 2.3, "bare_electron_affinity_eV": -0.79}, "film": {"formula": "Tl", "space_group": "P6_3/mmc", "lattice_lengths_A": [3.499, 3.499, 5.533], "face": "(10-11)", "cells_in_the_ending": 1, "outer_planes_before_relaxing": "Tl, Tl at 0.4 Å, Tl at 2.7 Å", "note": "The lattice lengths are the unstrained crystal's, and the bare levels the strained film's.", "bare_work_function_eV": 3.58}, "fit": "4 cells of Tl(10-11) on 6 of RbSmS₂(0001), with [1-210] along [1-100], in 89.0 Å² and 112 atoms; the film is strained by +2.4% and −1.6% in the plane and −0.4% along its normal", "values": {"electron_barrier_eV": 2.79, "hole_barrier_eV": 0.3, "work_of_separation_J_per_m2": 0.21, "shortest_distance_across_A": 3.55, "interface_dipole_eV": 1.58}, "standard_errors": {"electron_barrier_eV": 0.2, "hole_barrier_eV": 0.2, "interface_dipole_eV": 0.2}, "definitions": {"electron_barrier_eV": "The substrate's conduction edge less the Fermi level.", "hole_barrier_eV": "The Fermi level less the substrate's valence edge.", "work_of_separation_J_per_m2": "The energy to part the interface into two relaxed slabs, with the film still strained.", "shortest_distance_across_A": "The shortest distance between an atom of the substrate and one of the film.", "interface_dipole_eV": "How far joining raises the film's levels against the substrate's, from where a common vacuum level puts them.", "standard_errors": "Rough allowances for tied endings, a field in a slab, charge in r²SCAN's bands or a semimetal's gap on the k-mesh. They aren't statistical, and leave out the method's own error."}, "search": ["the learned potential PET-MAD, with D3's dispersion, relaxed 32 placings, and has a work of separation of 0.28 J/m² for this one", "RbSmS₂(0001) is made neutral by a partly filled outer plane, and ends, before relaxing and in 2 cells of its face, in Rb, S₂ at 2.3 Å", "Tl ends, before relaxing and in one cell of its face, in Tl, Tl at 0.4 Å, Tl at 2.7 Å", "the potential has no spin, and was given Y in place of Sm"], "other_endings": [], "bonding": "shortest distance across 3.55 Å (Tl–Rb, the film's atom first); contacts within 1.17 times their covalent radii and 0.7 Å of both atoms' shortest: Tl–Rb 7.9 per nm² at 3.55–4.24 Å", "structure": {"cell_A": [[-6.207, -3.584, 0.0], [6.207, -10.752, 0.0], [0.0, 0.0, 50.4]], "symbols": "Rb S S Sm Sm S S Rb Rb S S Sm Sm S S Rb Rb S S Sm Sm S S Rb Rb S S Sm Sm S S Rb Rb S S Sm Sm S S Rb Rb S S Sm Sm S S Rb Rb S S Sm Sm S S Rb Rb S S Sm Sm S S Rb Rb S S Sm Sm S S Rb Tl Tl Tl Tl Tl Tl Tl Tl Tl Tl Tl Tl Tl Tl Tl Tl Tl Tl Tl Tl Tl Tl Tl Tl Tl Tl Tl Tl Tl Tl Tl Tl Tl Tl Tl Tl Tl Tl Tl Tl", "substrate_atoms": 72, "positions_from_the_learned_potential_A": [[-0.03, -7.19, 7.21], [-2.06, -8.36, 9.26], [-0.02, -4.79, 9.23], [2.08, -5.97, 10.65], [-2.1, -5.99, 10.7], [0.01, -7.16, 12.13], [2.05, -3.59, 12.12], [0.0, -4.78, 14.42], [-2.07, -8.36, 14.42], [-2.07, -5.97, 16.73], [2.07, -5.97, 16.73], [-4.14, -7.17, 18.24], [0.0, -7.17, 18.24], [0.0, -4.78, 19.74], [-2.07, -8.36, 19.74], [2.07, -5.97, 22.05], [-2.07, -5.97, 22.05], [-0.02, -7.17, 24.29], [-4.13, -7.15, 24.29], [-2.09, -8.37, 25.8], [0.02, -4.77, 25.75], [2.06, -5.98, 27.15], [-2.05, -5.96, 27.19], [0.04, -7.2, 29.24], [-2.1, -3.6, 7.21], [-4.13, -4.77, 9.26], [4.12, -11.96, 9.23], [0.01, -2.38, 10.65], [2.04, -13.15, 10.7], [-2.06, -3.57, 12.13], [6.19, -10.76, 12.12], [-2.07, -1.19, 14.42], [-4.14, -4.78, 14.42], [-4.14, -2.39, 16.73], [-0.0, -2.39, 16.73], [-6.21, -3.58, 18.24], [-2.07, -3.58, 18.24], [-2.07, -1.19, 19.74], [-4.14, -4.78, 19.74], [0.0, -2.39, 22.05], [-4.14, -2.39, 22.05], [-2.09, -3.59, 24.29], [-6.19, -3.58, 24.3], [-4.16, -4.79, 25.81], [-2.05, -1.19, 25.76], [-0.01, -2.39, 27.16], [2.08, -13.13, 27.2], [-2.01, -3.58, 29.3], [2.04, -10.77, 7.21], [0.01, -11.94, 9.26], [2.05, -8.37, 9.23], [4.15, -9.55, 10.65], [-0.03, -9.57, 10.7], [2.08, -10.74, 12.13], [4.12, -7.18, 12.12], [2.07, -8.36, 14.42], [0.0, -11.95, 14.42], [-0.0, -9.56, 16.73], [4.14, -9.56, 16.73], [-2.07, -10.75, 18.24], [2.07, -10.75, 18.24], [2.07, -8.36, 19.74], [0.0, -11.95, 19.74], [4.14, -9.56, 22.05], [0.0, -9.56, 22.05], [2.05, -10.76, 24.29], [-2.06, -10.74, 24.29], [-0.02, -11.97, 25.8], [2.09, -8.36, 25.74], [4.13, -9.56, 27.17], [0.0, -9.55, 27.17], [2.05, -10.7, 29.25], [0.59, -9.88, 43.19], [2.24, -12.74, 42.73], [2.77, -10.09, 40.53], [-1.76, -2.25, 40.06], [1.87, -12.11, 37.91], [2.0, -8.75, 37.44], [-2.09, -1.61, 35.39], [1.11, -10.8, 34.74], [1.61, -8.21, 32.66], [3.64, -10.95, 32.47], [-4.07, -5.4, 43.19], [-2.42, -8.26, 42.73], [-1.88, -5.61, 40.53], [-0.21, -8.52, 40.06], [-2.79, -7.63, 37.91], [-2.66, -4.27, 37.44], [-0.59, -7.87, 35.25], [-3.74, -6.28, 34.86], [-3.12, -3.47, 32.83], [-1.82, -6.51, 32.32], [3.69, -8.09, 43.19], [5.34, -10.95, 42.73], [-0.33, -11.88, 40.53], [-4.86, -4.04, 40.06], [4.97, -10.32, 37.91], [-1.11, -10.54, 37.44], [-5.4, -3.37, 35.22], [4.21, -8.78, 34.82], [-1.52, -9.88, 32.42], [0.16, -12.71, 31.97], [-0.96, -3.61, 43.19], [0.68, -6.47, 42.73], [1.22, -3.82, 40.53], [2.9, -6.73, 40.06], [0.32, -5.84, 37.91], [0.44, -2.48, 37.44], [2.52, -6.0, 35.23], [-0.51, -4.51, 34.74], [0.28, -1.9, 32.34], [1.56, -4.9, 32.06]], "relaxed_positions_A": [[-0.03, -7.19, 7.21], [-2.06, -8.36, 9.26], [-0.02, -4.79, 9.23], [2.08, -5.97, 10.65], [-2.1, -5.99, 10.7], [0.01, -7.16, 12.13], [2.05, -3.59, 12.12], [0.0, -4.78, 14.42], [-2.07, -8.36, 14.42], [-2.07, -5.97, 16.73], [2.07, -5.97, 16.73], [-4.14, -7.17, 18.24], [0.0, -7.17, 18.24], [0.0, -4.78, 19.74], [-2.07, -8.36, 19.74], [2.07, -5.97, 22.05], [-2.07, -5.97, 22.05], [-0.01, -7.17, 24.33], [-4.13, -7.15, 24.34], [-2.09, -8.37, 25.86], [0.02, -4.76, 25.82], [2.07, -5.98, 27.31], [-2.05, -5.97, 27.35], [0.05, -7.2, 29.3], [-2.1, -3.6, 7.21], [-4.13, -4.77, 9.26], [4.12, -11.96, 9.23], [0.01, -2.38, 10.65], [2.04, -13.15, 10.7], [-2.06, -3.57, 12.13], [6.19, -10.76, 12.12], [-2.07, -1.19, 14.42], [-4.14, -4.78, 14.42], [-4.14, -2.39, 16.73], [0.0, -2.39, 16.73], [-6.21, -3.58, 18.24], [-2.07, -3.58, 18.24], [-2.07, -1.19, 19.74], [-4.14, -4.78, 19.74], [0.0, -2.39, 22.05], [-4.14, -2.39, 22.05], [-2.09, -3.59, 24.34], [-6.19, -3.58, 24.35], [-4.15, -4.79, 25.89], [-2.05, -1.19, 25.84], [-0.0, -2.4, 27.34], [2.08, -13.13, 27.37], [-2.02, -3.58, 29.39], [2.04, -10.77, 7.21], [0.01, -11.94, 9.26], [2.05, -8.37, 9.23], [4.15, -9.55, 10.65], [-0.03, -9.57, 10.7], [2.08, -10.74, 12.13], [4.12, -7.18, 12.12], [2.07, -8.36, 14.42], [0.0, -11.95, 14.42], [0.0, -9.56, 16.73], [4.14, -9.56, 16.73], [-2.07, -10.75, 18.24], [2.07, -10.75, 18.24], [2.07, -8.36, 19.74], [0.0, -11.95, 19.74], [4.14, -9.56, 22.05], [0.0, -9.56, 22.05], [2.06, -10.77, 24.33], [-2.05, -10.74, 24.33], [-0.02, -11.96, 25.87], [2.09, -8.35, 25.8], [4.13, -9.55, 27.32], [0.01, -9.55, 27.31], [2.05, -10.68, 29.33], [0.43, -9.68, 43.04], [2.08, -12.54, 42.59], [2.61, -9.89, 40.38], [-1.92, -2.05, 39.91], [1.71, -11.91, 37.76], [1.84, -8.55, 37.29], [-2.19, -1.58, 35.38], [1.04, -10.74, 34.71], [1.61, -8.09, 32.75], [3.58, -11.09, 32.5], [-4.23, -5.2, 43.04], [-2.58, -8.06, 42.59], [-2.04, -5.41, 40.38], [-0.37, -8.32, 39.91], [-2.95, -7.43, 37.76], [-2.82, -4.07, 37.29], [-0.63, -7.86, 35.29], [-3.73, -6.27, 34.83], [-3.16, -3.59, 32.86], [-1.57, -6.6, 32.43], [3.53, -7.89, 43.04], [5.18, -10.75, 42.59], [-0.49, -11.68, 40.38], [-5.02, -3.84, 39.91], [4.81, -10.12, 37.76], [-1.27, -10.34, 37.29], [-5.42, -3.32, 35.22], [4.18, -8.82, 34.75], [-1.48, -9.93, 32.57], [0.18, -12.87, 31.93], [-1.12, -3.41, 43.04], [0.53, -6.27, 42.59], [1.06, -3.62, 40.38], [2.74, -6.53, 39.91], [0.16, -5.64, 37.76], [0.29, -2.28, 37.29], [2.47, -5.98, 35.21], [-0.51, -4.45, 34.74], [0.19, -1.92, 32.61], [1.74, -4.83, 31.96]], "largest_force_eV_per_A": 0.035}, "notes_on_the_results": {"warnings": ["RbSmS₂'s bare levels, and so the dipole, are those of its partly filled plane, and may be far from a real surface's. So may the line-up, where the crystals hardly bond.", "The Fermi level has reached r²SCAN's own valence band, whose carriers hold it back, so the barriers are less sure. The edges are read just behind the relaxed atoms."]}, "run_times": ["structure search with the learned potential PET-MAD and D3 (112 atoms): 88 s on 16 vCPUs (AMD EPYC).", "r²SCAN+rVV10 potentials and edges of a bulk crystal in our DFT code (4 atoms): 11 s on 16 vCPUs (AMD EPYC).", "HSE06 band edges of a bulk crystal in our DFT code (4 atoms): 29 s on 16 vCPUs (AMD EPYC).", "r²SCAN+rVV10 relaxation of a slab in our DFT code, 3 runs (40 to 112 atoms): 45 to 541 s each on 16 vCPUs (AMD EPYC).", "r²SCAN+rVV10 single point of a slab in our DFT code (112 atoms): 521 s on 60 vCPUs (Intel Xeon).", "r²SCAN+rVV10 single point of a slab in our DFT code, 2 runs (40 to 72 atoms): 46 to 160 s each on 16 vCPUs (AMD EPYC, Intel Xeon)."]}